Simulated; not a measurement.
{"formula": "CaCr6Ge6", "space_group": "Amm2", "property": "Bader charges", "method": {"name": "r²SCAN, with Bader's analysis of the density", "program": "our DFT code", "known_error": "In our tests on over 100 crystals, our DFT code's and VASP's mean charges of an element differed by 0.01 e in the median, and by about 0.3 e at most, in perchlorates, where our DFT code's match a calculation with all the electrons."}, "notes": ["Sites are numbered by element in the order of the structure's list, and are given only where an element's atoms differ by 0.05 e or more.", "A Bader charge is not an oxidation state: in a salt it's usually smaller, and in an alloy it also counts how the atoms share the space.", "Our own script averages the atoms' charges, and gives any maximum of the density on a bond between two like atoms of a non-metal or metalloid to those atoms.", "Electrons between the atoms, as in an electride, count as an atom's unless the density has a maximum there.", "The remaining notes are on the crystal's structure and ground state.", "r²SCAN can give a metal moments that are too large, or that the real one lacks, and can choose the wrong order.", "r²SCAN's large moments on Cr made several metals' volumes over 5% too large in our tests."], "caution": "The crystal's structure or ground state is in some doubt; see the notes after the results.", "structure": {"cell": {"a": 8.266, "b": 9.478, "c": 5.316}, "sites": [["Ca", "2a", 0, 0, 0], ["Cr", "4c", 0.2542, 0, 0.4794], ["Cr", "8f", 0.2513, 0.2434, 0.2604], ["Ge", "4c", 0.3471, 0, 0.9808], ["Ge", "4d", 0, 0.164, 0.5059], ["Ge", "4e", 0.5, 0.1678, 0.515]], "relaxed_in": "r²SCAN", "starting_structure": "a guess, made by putting other elements into a structure that a learned potential had relaxed, and scaling its cell"}, "values": {"mean_charges_e": {"Ca": 1.34, "Cr": 0.53, "Ge": -0.75}, "charges_of_unlike_sites_e": {"Ge1": -0.62, "Ge2": -1.03, "Ge3": -0.6}, "mean_basin_volumes_Å3": {"Ca": 12.6, "Cr": 12.4, "Ge": 20.2}}, "ground_state": {"method": "r²SCAN", "program": "our DFT code", "energy_above_hull_meV_per_atom": 0, "magnetic_order": "antiferromagnetic"}, "notes_on_the_results": {"notes": ["The remaining notes are on the crystal's structure and ground state.", "The crystal's relaxation began in space group P6/mmm with 13 atoms in the primitive cell, and didn't keep that symmetry.", "A non-collinear magnetic order, of which none was calculated, is likely to be lower."]}, "run_times": {"this_property": ["Our DFT code, r²SCAN single point with Bader charges (26 atoms, 224 k-points, spin-polarised): 2.6 min on 16 vCPUs (AMD EPYC)."]}}